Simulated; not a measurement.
{"material": "Fddd TiSi₂(111) on P-4m2 AlGaAs₂(100) [zincblende (110)]", "family": "metals on semiconductors and insulators", "design": {"substrate": "AlGaAs2", "film": "TiSi2", "fit": 1}, "method": "One abrupt interface between two stoichiometric slabs in vacuum, at 0 K, with the film strained to the substrate. Indices are on the axes of each space group's standard setting. Each crystal was relaxed beforehand in r²SCAN+rVV10 in VASP. The learned potential PET-MAD ranked its faces and endings, and with D3 chose the arrangement, and but for magnetic metals and some other magnets set the film's thinning and inner displacements and each slab's far face, which DFT holds as they are. r²SCAN+rVV10 in our DFT code (PAW, 480 eV, dipole correction) relaxed up to 6 Å on each side of the interface, and the same atoms of each slab alone, for up to three pairs of endings. The values are those of the pair with the highest work of separation less the cost of its two cuts, which is the potential's less what the bare slabs gain in DFT. Band edges are those of the unstrained bulk crystals in HSE06, plus any spin–orbit shift from r²SCAN in VASP, lined up by the atoms' potentials in each slab's middle, and followed to the interface along any field there.", "check_against_measurements": {"summary": "The barriers were compared with published measurements on 249 pairs, whatever face was measured and with a pair's two barriers related by its measured gap, and were 0.45 eV off for electrons and 0.53 for holes (root mean square), with the largest misses on wide gaps. Their differences between two substrates under one metal beat predicting none, though for electrons only narrowly without the gaps of over 5 eV, but those between two metals on one substrate didn't: they were 0.44 eV off against 0.38, though 70% of those measured at 0.2 eV or more had the right sign. The works were compared with those of 62 pairs, mostly from liquid drops on ceramics or glass and then raised by 28% (the median by which the solid metals' calculated surface energies exceed their liquids' measured surface tensions), and were 0.76 J/m² too high on average, most of all on nitrides, SiC and diamond, and their differences were worse than predicting none (1.04 against 0.54 J/m²). The dipole is unchecked. Where two metals' barriers were calculated to differ by 0.65 eV or more, the measured difference was typically a third of that, so a ranking of metals is the calculation's, and may not hold in real contacts. The 25 electron barriers that were calculated at 0.6 eV or less, with 1.5 eV or more for holes, were 0.5 eV too low on average. About a fifth of the library was added after this comparison: most of its magnets, ordered alloys and semimetals, every crystal of over 24 atoms, and those with Pr, Nd or a noble gas. Eleven electron barriers with those metals, seven of them Cr's, were then 0.77 eV off, or 0.43 without Cr on BN, which was 2.2 eV too low. Three more were stopped unfinished.", "properties": {"electron barrier": {"bar": "missed, with an error in a change of substrate of 0.63 eV, against a bar of 0.40 and 1.31 for predicting no change", "least_change_taken_as_resolved": "0.65 eV"}, "hole barrier": {"bar": "missed, with an error in a change of substrate of 0.80 eV, against a bar of 0.40 and 1.71 for predicting no change", "least_change_taken_as_resolved": "0.8 eV"}}, "failed": {"a barrier's change between two metals on one substrate": "an error of 0.44 eV, against a bar of 0.40 and 0.38 for predicting no change", "work of separation": "an error in a change of 1.04 J/m², against a bar of 0.45 and 0.54 for predicting no change"}}, "known_limit": "Against measurements of liquid metals on crystals with a gap, this method's works of separation did worse than predicting no change. They are those of ideal, clean faces, and can be many times the measured ones, above all on diamond, SiC and nitrides.", "warnings": ["Under this face, AlGaAs₂'s ordered cell has planes with unlike shares of Ga and Al, where a random alloy's are alike. So its bare levels and the values belong to this ordering and ending, and needn't be the alloy's.", "AlGaAs₂ is a small ordered cell, which stands for a crystal whose mixed atoms are usually disordered. Its gap and band edges may differ from a random one's by a few tenths of an eV.", "Nothing tests how far the two crystals would react in time, or whether this interface could be grown. Other faces, endings or oxygen contents can give very different values."], "caution": "Some of these results are doubtful; see the notes after them.", "substrate": {"formula": "AlGaAs2", "space_group": "P-4m2", "lattice_lengths_A": [3.996, 3.996, 5.672], "face": "(100)", "cells_in_the_ending": 1, "outer_planes_before_relaxing": "AlAs, GaAs at 2.0 Å", "on_the_relaxed_bare_face": "each element's outermost atom lies at a depth of 0.0 Å for As, 0.7 Å for Al and 2.2 Å for Ga", "hse06_gap_eV": 1.75, "r2scan_rvv10_gap_without_spin_orbit_coupling_eV": 1.46, "spin_orbit_coupling_included": true, "bare_ionisation_energy_eV": 5.41, "bare_electron_affinity_eV": 3.66}, "film": {"formula": "TiSi2", "space_group": "Fddd", "lattice_lengths_A": [4.777, 8.226, 8.508], "face": "(111)", "cells_in_the_ending": 1, "outer_planes_before_relaxing": "Si, Si at 0.9 Å, Ti at 1.3 Å, Ti at 2.2 Å (the cut goes through a plane of Si₂, and leaves it partly filled, with Si)", "on_the_relaxed_bare_face": "each element's outermost atom lies at a depth of 0.0 Å for Si and 1.0 Å for Ti", "note": "The lattice lengths are the unstrained crystal's, and the bare levels the strained film's.", "bare_work_function_eV": 4.62}, "fit": "4 cells of TiSi₂(111) on 4 of AlGaAs₂(100), with [10-1] along [021], in 90.7 Å² and 192 atoms; the film is strained by +4.2% and −3.3% in the plane and +0.0% along its normal", "values": {"electron_barrier_eV": 0.61, "hole_barrier_eV": 1.14, "work_of_separation_J_per_m2": 1.05, "shortest_distance_across_A": 2.39, "interface_dipole_eV": 0.34}, "standard_errors": {}, "definitions": {"electron_barrier_eV": "The substrate's conduction edge less the Fermi level.", "hole_barrier_eV": "The Fermi level less the substrate's valence edge.", "work_of_separation_J_per_m2": "The energy to part the interface into two relaxed slabs, with the film still strained.", "shortest_distance_across_A": "The shortest distance between an atom of the substrate and one of the film.", "interface_dipole_eV": "How far joining raises the film's levels against the substrate's, from where a common vacuum level puts them."}, "search": ["the learned potential PET-MAD, with D3's dispersion, relaxed 32 placings of 2 pairs of endings, and has a work of separation of 1.35 J/m² for this one", "AlGaAs₂ ends, before relaxing and in one cell of its face, in AlAs, GaAs at 2.0 Å", "TiSi₂ ends, before relaxing and in one cell of its face, in Si, Si at 0.9 Å, Ti at 1.3 Å, Ti at 2.2 Å (the cut goes through a plane of Si₂, and leaves it partly filled, with Si)", "AlGaAs₂'s indices are on its ordered cell's axes, and its (100) is the (110) face of its parent zincblende"], "other_endings": ["in the same DFT with AlGaAs₂ ending in GaAs, AlAs at 2.0 Å, which ranks 0.04 J/m² behind: electron barrier 0.79 eV, hole barrier 0.96 eV, dipole +0.07 eV and work of separation 1.01 J/m², with a bare ionisation energy of 5.51 eV for AlGaAs₂ and Si–As nearest across (its joined cell's furthest atom, of Si, moved 2.58 Å; less sure, for a rearranged joined cell and a rearranged bare slab)"], "bonding": "shortest distance across 2.39 Å (Si–As, the film's atom first); contacts within 1.17 times their covalent radii and 0.7 Å of both atoms' shortest: Si–As 6.6 per nm² at 2.39–2.66 Å, Si–Al 8.8 per nm² at 2.46–2.71 Å, Ti–Al 4.4 per nm² at 2.48–3.19 Å, Ti–As 4.4 per nm² at 2.66–3.08 Å", "structure": {"cell_A": [[7.992, 5.672, 0.0], [-7.992, 5.672, 0.0], [0.0, 0.0, 51.2]], "symbols": "Ga As Al As Ga As Al As Ga As Al As Ga As Al As Ga As Al As Ga As Al As Ga As Al As Ga As Al As Ga As Al As Ga As Al As Ga As Al As Ga As Al As Ga As Al As Ga As Al As Ga As Al As Ga As Al As Ga As Al As Ga As Al As Ga As Al As Ga As Al As Ga As Al As Ga As Al As Ga As Al As Ga As Al As Si Si Ti Ti Si Si Si Si Ti Ti Si Si Si Si Ti Ti Si Si Si Si Ti Ti Si Si Si Si Ti Ti Si Si Si Si Ti Ti Si Si Si Si Ti Ti Si Si Si Si Ti Ti Si Si Si Si Ti Ti Si Si Si Si Ti Ti Si Si Si Si Ti Ti Si Si Si Si Ti Ti Si Si Si Si Ti Ti Si Si Si Si Ti Ti Si Si Si Si Ti Ti Si Si Si Si Ti Ti Si Si", "substrate_atoms": 96, "positions_from_the_learned_potential_A": [[-4.0, 5.25, 7.48], [-2.0, 9.75, 6.79], [-2.0, 8.52, 8.92], [-4.0, 7.1, 9.04], [-3.99, 5.65, 11.04], [-2.0, 9.89, 10.99], [-2.0, 8.51, 13.01], [-4.0, 7.09, 13.01], [-4.0, 5.67, 15.01], [-2.0, 9.92, 15.01], [-2.0, 8.51, 17.01], [-4.0, 7.09, 17.01], [-4.0, 5.67, 19.01], [-2.0, 9.92, 19.01], [-2.0, 8.51, 21.01], [-4.0, 7.09, 21.01], [-4.0, 5.67, 23.0], [-2.0, 9.92, 23.0], [-2.05, 8.52, 25.0], [-4.01, 7.06, 25.04], [-4.02, 5.6, 27.01], [-2.06, 9.85, 27.07], [-2.1, 8.48, 29.15], [-3.97, 6.8, 29.15], [-0.0, 10.93, 7.48], [1.99, 4.08, 6.79], [2.0, 2.85, 8.92], [-0.0, 1.43, 9.04], [0.0, 11.33, 11.04], [2.0, 4.22, 10.99], [2.0, 2.84, 13.01], [0.0, 1.42, 13.01], [0.0, 0.0, 15.01], [2.0, 4.25, 15.01], [2.0, 2.84, 17.01], [0.0, 1.42, 17.01], [0.0, 0.0, 19.01], [2.0, 4.25, 19.01], [2.0, 2.84, 21.01], [0.0, 1.42, 21.01], [0.0, 0.0, 23.0], [2.0, 4.25, 23.0], [1.99, 2.78, 24.98], [-0.0, 1.38, 25.04], [-0.04, 11.24, 27.0], [1.99, 4.36, 26.87], [2.08, 4.24, 29.24], [-0.17, 1.12, 29.13], [-0.0, 5.25, 7.48], [1.99, 9.75, 6.79], [2.0, 8.52, 8.92], [-0.0, 7.1, 9.04], [0.0, 5.65, 11.04], [2.0, 9.89, 10.99], [2.0, 8.51, 13.01], [0.0, 7.09, 13.01], [0.0, 5.67, 15.01], [2.0, 9.92, 15.01], [2.0, 8.51, 17.01], [0.0, 7.09, 17.01], [0.0, 5.67, 19.01], [2.0, 9.92, 19.01], [2.0, 8.51, 21.01], [0.0, 7.09, 21.01], [0.0, 5.67, 23.0], [2.0, 9.92, 23.0], [2.01, 8.55, 25.03], [-0.02, 7.2, 24.89], [-0.03, 5.74, 26.78], [1.98, 9.86, 27.13], [2.0, 8.62, 29.31], [0.02, 7.13, 28.85], [3.99, 5.25, 7.48], [-2.0, 4.08, 6.79], [-2.0, 2.85, 8.92], [3.99, 7.1, 9.04], [4.0, 5.65, 11.04], [-2.0, 4.22, 10.99], [-2.0, 2.84, 13.01], [4.0, 7.09, 13.01], [4.0, 5.67, 15.01], [-2.0, 4.25, 15.01], [-2.0, 2.84, 17.01], [4.0, 7.09, 17.01], [4.0, 5.67, 19.01], [-2.0, 4.25, 19.01], [-2.0, 2.84, 21.01], [4.0, 7.09, 21.01], [4.0, 5.67, 23.0], [-2.0, 4.25, 23.0], [-1.97, 2.82, 24.96], [4.01, 7.15, 24.97], [4.04, 5.71, 26.91], [-1.97, 4.25, 26.93], [-1.4, 3.37, 29.13], [3.86, 6.9, 29.11], [3.58, 7.4, 44.41], [-2.71, 4.99, 43.81], [0.97, 2.66, 43.49], [-2.17, 2.59, 42.68], [-0.57, 4.59, 42.07], [-3.74, 4.53, 41.32], [-0.11, 2.13, 41.1], [4.79, 7.78, 40.1], [-1.66, 4.09, 39.79], [1.16, 2.61, 38.88], [-1.25, 1.75, 38.55], [-0.42, 4.55, 37.61], [-2.76, 3.57, 37.38], [0.07, 2.12, 36.43], [5.65, 6.93, 36.11], [-1.56, 4.04, 35.2], [-3.97, 3.16, 34.89], [-1.11, 1.7, 33.92], [0.58, 3.56, 33.84], [-2.75, 3.64, 32.81], [-1.03, 5.5, 32.55], [5.69, 6.9, 31.31], [-0.67, 3.12, 31.7], [-3.5, 3.31, 30.41], [-0.42, 4.56, 44.41], [1.28, 7.83, 43.81], [4.97, 5.49, 43.49], [1.83, 5.42, 42.68], [3.42, 7.42, 42.07], [0.26, 7.36, 41.32], [3.89, 4.97, 41.1], [0.8, 4.95, 40.1], [2.34, 6.93, 39.79], [5.16, 5.44, 38.88], [2.74, 4.58, 38.55], [3.58, 7.38, 37.61], [1.24, 6.4, 37.38], [4.07, 4.95, 36.43], [1.65, 4.1, 36.11], [2.47, 6.87, 35.17], [0.05, 6.01, 34.89], [2.93, 4.58, 33.92], [4.57, 6.43, 33.65], [1.35, 6.37, 32.7], [2.96, 8.32, 32.41], [1.73, 3.93, 31.68], [3.31, 5.81, 31.21], [-0.08, 5.16, 30.22], [-6.41, 5.98, 44.41], [3.28, 3.57, 43.81], [-1.02, 6.91, 43.49], [-4.16, 6.84, 42.68], [-2.57, 8.84, 42.07], [2.26, 3.11, 41.32], [-2.1, 6.39, 41.1], [-5.2, 6.37, 40.1], [-3.65, 8.35, 39.79], [-0.83, 6.86, 38.88], [-3.25, 6.0, 38.55], [-2.42, 8.8, 37.61], [-4.76, 7.82, 37.38], [-1.92, 6.37, 36.43], [-4.34, 5.51, 36.11], [-3.53, 8.29, 35.19], [2.06, 1.74, 34.9], [-3.14, 6.0, 33.93], [-1.41, 7.83, 33.73], [-4.64, 7.84, 32.78], [5.0, 4.11, 32.36], [-4.36, 5.49, 31.44], [-2.61, 7.3, 31.53], [1.95, 1.84, 30.12], [-2.42, 8.82, 44.41], [-0.72, 0.74, 43.81], [-5.02, 4.08, 43.49], [-0.17, 9.68, 42.68], [-6.57, 6.0, 42.07], [6.25, 5.94, 41.32], [1.89, 9.22, 41.1], [-1.2, 9.2, 40.1], [-7.65, 5.51, 39.79], [-4.83, 4.02, 38.88], [0.75, 8.84, 38.55], [-6.41, 5.97, 37.61], [-0.76, 10.66, 37.38], [2.07, 9.21, 36.43], [-0.35, 8.35, 36.11], [-7.53, 5.45, 35.17], [6.0, 4.59, 34.87], [0.91, 8.8, 33.9], [-5.43, 4.98, 33.71], [-0.62, 10.6, 32.84], [0.98, 1.22, 32.46], [-0.26, 8.21, 31.4], [1.35, 10.14, 31.32], [-1.1, 10.48, 30.47]], "relaxed_positions_A": [[-4.0, 5.25, 7.48], [-2.0, 9.75, 6.79], [-2.0, 8.52, 8.92], [-4.0, 7.1, 9.04], [-3.99, 5.65, 11.04], [-2.0, 9.89, 10.99], [-2.0, 8.51, 13.01], [-4.0, 7.09, 13.01], [-4.0, 5.67, 15.01], [-2.0, 9.92, 15.01], [-2.0, 8.51, 17.01], [-4.0, 7.09, 17.01], [-4.0, 5.67, 19.01], [-2.0, 9.92, 19.01], [-2.0, 8.51, 21.01], [-4.0, 7.09, 21.01], [-4.0, 5.67, 23.0], [-2.0, 9.92, 23.0], [-2.04, 8.5, 25.0], [-4.01, 7.05, 25.04], [-4.05, 5.59, 27.02], [-2.05, 9.83, 27.04], [-2.09, 8.47, 29.15], [-4.0, 6.82, 29.16], [-0.0, 10.93, 7.48], [1.99, 4.08, 6.79], [2.0, 2.85, 8.92], [-0.0, 1.43, 9.04], [0.0, 11.33, 11.04], [2.0, 4.22, 10.99], [2.0, 2.84, 13.01], [0.0, 1.42, 13.01], [0.0, 0.0, 15.01], [2.0, 4.25, 15.01], [2.0, 2.84, 17.01], [0.0, 1.42, 17.01], [0.0, 0.0, 19.01], [2.0, 4.25, 19.01], [2.0, 2.84, 21.01], [0.0, 1.42, 21.01], [0.0, 0.0, 23.0], [2.0, 4.25, 23.0], [1.99, 2.78, 25.0], [0.0, 1.36, 25.05], [-0.02, 11.22, 27.03], [1.99, 4.35, 26.89], [2.16, 4.39, 29.29], [-0.15, 1.18, 29.11], [-0.0, 5.25, 7.48], [1.99, 9.75, 6.79], [2.0, 8.52, 8.92], [-0.0, 7.1, 9.04], [0.0, 5.65, 11.04], [2.0, 9.89, 10.99], [2.0, 8.51, 13.01], [0.0, 7.09, 13.01], [0.0, 5.67, 15.01], [2.0, 9.92, 15.01], [2.0, 8.51, 17.01], [0.0, 7.09, 17.01], [0.0, 5.67, 19.01], [2.0, 9.92, 19.01], [2.0, 8.51, 21.01], [0.0, 7.09, 21.01], [0.0, 5.67, 23.0], [2.0, 9.92, 23.0], [2.02, 8.55, 25.04], [-0.0, 7.2, 24.88], [-0.02, 5.74, 26.78], [1.98, 9.81, 27.16], [2.04, 8.58, 29.38], [0.01, 7.14, 28.82], [3.99, 5.25, 7.48], [-2.0, 4.08, 6.79], [-2.0, 2.85, 8.92], [3.99, 7.1, 9.04], [4.0, 5.65, 11.04], [-2.0, 4.22, 10.99], [-2.0, 2.84, 13.01], [4.0, 7.09, 13.01], [4.0, 5.67, 15.01], [-2.0, 4.25, 15.01], [-2.0, 2.84, 17.01], [4.0, 7.09, 17.01], [4.0, 5.67, 19.01], [-2.0, 4.25, 19.01], [-2.0, 2.84, 21.01], [4.0, 7.09, 21.01], [4.0, 5.67, 23.0], [-2.0, 4.25, 23.0], [-1.96, 2.82, 24.98], [4.02, 7.14, 24.96], [4.05, 5.69, 26.9], [-1.98, 4.28, 26.92], [-1.42, 3.37, 29.12], [3.87, 6.84, 29.09], [3.6, 7.43, 44.45], [-2.7, 5.02, 43.85], [0.99, 2.69, 43.52], [-2.15, 2.62, 42.72], [-0.56, 4.62, 42.11], [-3.72, 4.56, 41.36], [-0.09, 2.17, 41.13], [4.81, 7.82, 40.14], [-1.64, 4.13, 39.83], [1.18, 2.64, 38.92], [-1.23, 1.78, 38.59], [-0.4, 4.58, 37.65], [-2.74, 3.6, 37.42], [0.09, 2.15, 36.47], [5.66, 6.97, 36.14], [-1.54, 4.07, 35.21], [-3.94, 3.18, 34.92], [-1.08, 1.71, 33.96], [0.57, 3.61, 33.85], [-2.77, 3.67, 32.79], [-1.03, 5.48, 32.58], [5.69, 6.91, 31.31], [-0.68, 3.13, 31.72], [-3.5, 3.36, 30.43], [-0.4, 4.6, 44.45], [1.3, 7.86, 43.85], [4.99, 5.53, 43.52], [1.85, 5.46, 42.72], [3.44, 7.46, 42.11], [0.28, 7.4, 41.36], [3.91, 5.0, 41.13], [0.82, 4.98, 40.14], [2.36, 6.96, 39.83], [5.18, 5.48, 38.92], [2.76, 4.62, 38.59], [3.59, 7.42, 37.65], [1.25, 6.44, 37.42], [4.09, 4.99, 36.47], [1.67, 4.13, 36.14], [2.48, 6.89, 35.18], [0.07, 6.05, 34.92], [2.97, 4.57, 33.96], [4.58, 6.46, 33.67], [1.32, 6.39, 32.7], [2.95, 8.31, 32.42], [1.72, 3.97, 31.7], [3.31, 5.86, 31.27], [-0.11, 5.16, 30.23], [-6.39, 6.02, 44.45], [3.3, 3.61, 43.85], [-1.01, 6.95, 43.52], [-4.15, 6.88, 42.72], [-2.56, 8.87, 42.11], [2.27, 3.14, 41.36], [-2.09, 6.42, 41.13], [-5.18, 6.4, 40.14], [-3.64, 8.38, 39.83], [-0.82, 6.89, 38.92], [-3.23, 6.03, 38.59], [-2.4, 8.84, 37.65], [-4.74, 7.86, 37.42], [-1.91, 6.41, 36.47], [-4.32, 5.55, 36.14], [-3.52, 8.31, 35.2], [2.08, 1.76, 34.92], [-3.13, 5.99, 33.96], [-1.43, 7.86, 33.74], [-4.66, 7.84, 32.78], [4.98, 4.07, 32.4], [-4.4, 5.48, 31.42], [-2.63, 7.26, 31.53], [1.94, 1.95, 30.11], [-2.4, 8.85, 44.45], [-0.7, 0.77, 43.85], [-5.0, 4.11, 43.52], [-0.15, 9.71, 42.72], [-6.55, 6.04, 42.11], [6.27, 5.98, 41.36], [1.91, 9.26, 41.13], [-1.18, 9.24, 40.14], [-7.63, 5.54, 39.83], [-4.81, 4.06, 38.92], [0.76, 8.87, 38.59], [-6.4, 6.0, 37.65], [-0.74, 10.69, 37.42], [2.09, 9.24, 36.47], [-0.33, 8.38, 36.14], [-7.51, 5.47, 35.2], [6.03, 4.61, 34.92], [0.92, 8.81, 33.94], [-5.44, 4.99, 33.73], [-0.66, 10.63, 32.86], [0.98, 1.2, 32.42], [-0.32, 8.21, 31.4], [1.3, 10.14, 31.37], [-1.14, 10.48, 30.49]], "largest_force_eV_per_A": 0.035}, "notes_on_the_results": {"warnings": ["The joined cell has rearranged, moving an atom of Al in AlGaAs₂ by 1.6 Å, and another search could end elsewhere.", "Alone, the slab of TiSi₂ has rearranged, moving an atom of Si by 1.3 Å, much as in the joined cell. Its bare levels are that slab's, and the work is measured against it."]}, "run_times": ["structure search with the learned potential PET-MAD and D3 (192 atoms): 453 s on 16 vCPUs (AMD EPYC).", "r²SCAN+rVV10 potentials and edges of a bulk crystal in our DFT code (4 atoms): 7 s on 16 vCPUs (Intel Xeon).", "HSE06 band edges of a bulk crystal in our DFT code (4 atoms): 9 s on 16 vCPUs (AMD EPYC).", "r²SCAN+rVV10 relaxation of a slab in our DFT code, 5 runs (96 to 192 atoms): 60 to 598 s each on 16 vCPUs (AMD EPYC, Intel Xeon).", "r²SCAN+rVV10 single point of a slab in our DFT code, 2 runs (192 atoms): 336 to 365 s each on 60 vCPUs (Intel Xeon).", "r²SCAN+rVV10 single point of a slab in our DFT code, 3 runs (96 atoms): 47 to 261 s each on 16 vCPUs (AMD EPYC, Intel Xeon)."]}